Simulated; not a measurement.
{"material": "P6₃/m Ba₄Ta₂O₉(0001) on P4₂/nmc HfO₂(101)", "family": "junctions of semiconductors and insulators", "design": {"substrate": "HfO2 P4_2/nmc", "film": "Ba4Ta2O9", "fit": 1}, "method": "One abrupt interface between two stoichiometric slabs in vacuum, at 0 K, with the film strained to the substrate. Indices are on the axes of each space group's standard setting. Each crystal was relaxed beforehand in r²SCAN+rVV10 in VASP. The learned potential PET-MAD ranked its faces and endings, and with D3 chose the arrangement, and but for magnetic metals and some other magnets set the film's thinning and inner displacements and each slab's far face, which DFT holds as they are. r²SCAN+rVV10 in our DFT code (PAW, 480 eV, dipole correction) relaxed up to 6 Å on each side of the interface, and the same atoms of each slab alone, for up to three pairs of endings. The values are those of the pair with the highest work of separation less the cost of its two cuts, which is the potential's less what the bare slabs gain in DFT. Band edges are those of the unstrained bulk crystals in HSE06, plus any spin–orbit shift from r²SCAN in VASP, lined up by the atoms' potentials in each slab's middle, and followed to the interface along any field there.", "check_against_measurements": {"summary": "The valence offsets were compared with published measurements on 103 pairs, whatever face was measured, and the conduction offsets on 40, many of them derived from measured gaps. They were 0.91 and 0.93 eV off (root mean square). Half of the valence offsets were within 0.38 eV, but 19 missed by over 1 eV, and the worst by 3.9 eV. Sorted afterwards, those with a face that is said to be made neutral by a partly filled plane, or with a warning of a field, did no better than predicting no change, and those with a gap of over 6 eV were about 1.2 eV off. The work and the dipole are unchecked. About a fifth of the library was added after this comparison: most of its magnets, ordered alloys and semimetals, every crystal of over 24 atoms, and those with Pr, Nd or a noble gas.", "properties": {"valence offset": {"bar": "missed, with a mean error in a change of 0.92 eV, against a bar of 0.35 and 1.76 for predicting no change", "least_change_taken_as_resolved": "0.95 eV"}, "conduction offset": {"bar": "missed, with a mean error in a change of 0.70 eV, against a bar of 0.35 and 1.42 for predicting no change", "least_change_taken_as_resolved": "0.95 eV"}}}, "warnings": ["Only those faces of Ba₄Ta₂O₉ that have small cells were tried, so it may have one of lower energy.", "Nothing tests how far the two crystals would react in time, or whether this interface could be grown. Other faces, endings or oxygen contents can give very different values."], "caution": "Some of these results are doubtful; see the notes after them.", "substrate": {"formula": "HfO2", "space_group": "P4_2/nmc", "lattice_lengths_A": [3.564, 3.564, 5.152], "face": "(101)", "cells_in_the_ending": 1, "outer_planes_before_relaxing": "O₂, Hf₂ at 0.9 Å, O₂ at 1.6 Å, O₂ at 3.1 Å", "on_the_relaxed_bare_face": "each element's outermost atom lies at a depth of 0.0 Å for O and 0.8 Å for Hf", "hse06_gap_eV": 6.3, "r2scan_rvv10_gap_without_spin_orbit_coupling_eV": 5.16, "spin_orbit_coupling_included": true, "bare_ionisation_energy_eV": 8.32, "bare_electron_affinity_eV": 2.02}, "film": {"formula": "Ba4Ta2O9", "space_group": "P6_3/m", "lattice_lengths_A": [6.069, 6.069, 16.417], "face": "(0001)", "cells_in_the_ending": 2, "outer_planes_before_relaxing": "Ba, O₆ at 1.8 Å, Ba₂ at 2.2 Å, Ta₂ at 2.6 Å", "on_the_relaxed_bare_face": "each element's outermost atom lies at a depth of 0.0 Å for Ba, 1.3 Å for O and 2.2 Å for Ta", "note": "The lattice lengths are the unstrained crystal's, and the bare levels the strained film's.", "hse06_gap_eV": 5.6, "r2scan_rvv10_gap_without_spin_orbit_coupling_eV": 4.56, "spin_orbit_coupling_included": true, "bare_ionisation_energy_eV": 4.51, "bare_electron_affinity_eV": -1.09}, "fit": "2 cells of Ba₄Ta₂O₉(0001) on 3 of HfO₂(101), with [11-20] along [10-1], in 67.0 Å² and 216 atoms; the film is strained by +3.2% and +1.7% in the plane and −2.6% along its normal", "values": {"valence_offset_eV": -0.31, "conduction_offset_eV": -1.02, "work_of_separation_J_per_m2": 0.83, "shortest_distance_across_A": 2.07, "interface_dipole_eV": -4.13, "alignment": "staggered (type II), with the lower conduction edge in Ba₄Ta₂O₉ and the higher valence edge in HfO₂"}, "standard_errors": {}, "definitions": {"valence_offset_eV": "The film's valence edge less the substrate's.", "conduction_offset_eV": "The film's conduction edge less the substrate's.", "work_of_separation_J_per_m2": "The energy to part the interface into two relaxed slabs, with the film still strained.", "shortest_distance_across_A": "The shortest distance between an atom of the substrate and one of the film.", "interface_dipole_eV": "How far joining raises the film's levels against the substrate's, from where a common vacuum level puts them."}, "search": ["the learned potential PET-MAD, with D3's dispersion, relaxed 32 placings, and has a work of separation of 0.53 J/m² for this one", "HfO₂ ends, before relaxing and in one cell of its face, in O₂, Hf₂ at 0.9 Å, O₂ at 1.6 Å, O₂ at 3.1 Å", "Ba₄Ta₂O₉(0001) is made neutral by a partly filled outer plane, and ends, before relaxing and in 2 cells of its face, in Ba, O₆ at 1.8 Å, Ba₂ at 2.2 Å, Ta₂ at 2.6 Å"], "other_endings": [], "bonding": "shortest distance across 2.07 Å (O–Hf, the film's atom first); contacts within 1.17 times their covalent radii and 0.7 Å of both atoms' shortest: O–Hf 3.0 per nm² at 2.07–2.22 Å, Ba–O 10.4 per nm² at 2.56–3.10 Å, Ba–Hf 1.5 per nm² at 3.62 Å", "structure": {"cell_A": [[0.0, 6.265, 0.0], [-10.693, 0.0, 0.0], [0.0, 0.0, 60.48]], "symbols": "O O Hf Hf O O O O Hf Hf O O O O Hf Hf O O O O Hf Hf O O O O Hf Hf O O O O Hf Hf O O O O Hf Hf O O O O Hf Hf O O O O Hf Hf O O O O Hf Hf O O O O Hf Hf O O O O Hf Hf O O O O Hf Hf O O O O Hf Hf O O O O Hf Hf O O O O Hf Hf O O O O Hf Hf O O O O Hf Hf O O O O Hf Hf O O O O Hf Hf O O O O Hf Hf O O Ba O O O O O O Ba Ba Ta Ta Ba O O O Ba O O O Ta Ta Ba Ba O O O O O O Ba Ba O O O O O O Ba Ba Ta Ta Ba O O O Ba O O O Ta Ta Ba Ba O O O O O O Ba Ba O O O O O O Ba Ba Ta Ta Ba O O O Ba O O O Ta Ta Ba Ba O O O O O O Ba", "substrate_atoms": 126, "positions_from_the_learned_potential_A": [[-5.36, 5.68, 7.57], [-7.13, 2.24, 7.77], [-7.12, 4.52, 8.5], [-5.35, 1.3, 8.4], [-5.34, 3.64, 9.09], [-7.13, 0.11, 9.33], [-5.35, 1.51, 10.47], [-7.13, 4.26, 10.74], [-7.13, 0.28, 11.37], [-5.35, 3.38, 11.33], [-5.35, 5.68, 11.96], [-7.13, 2.15, 12.22], [-5.35, 3.57, 13.41], [-7.13, 0.02, 13.7], [-7.13, 2.3, 14.29], [-5.35, 5.43, 14.29], [-5.35, 1.45, 14.88], [-7.13, 4.17, 15.16], [-5.35, 5.59, 16.35], [-7.13, 2.05, 16.63], [-7.13, 4.33, 17.22], [-5.35, 1.2, 17.22], [-5.35, 3.47, 17.81], [-7.13, 6.2, 18.1], [-5.35, 1.36, 19.28], [-7.13, 4.08, 19.56], [-7.13, 0.09, 20.15], [-5.35, 3.22, 20.15], [-5.35, 5.5, 20.74], [-7.13, 1.96, 21.03], [-5.32, 3.38, 22.23], [-7.12, 6.13, 22.53], [-7.12, 2.11, 23.08], [-5.34, 5.24, 23.12], [-5.33, 1.32, 23.78], [-7.11, 3.95, 23.97], [-5.51, 5.48, 25.2], [-7.13, 1.86, 25.55], [-7.17, 4.16, 26.04], [-5.21, 1.13, 25.91], [-5.29, 3.28, 26.67], [-7.52, 5.93, 27.06], [-1.8, 5.68, 7.57], [-3.56, 2.24, 7.77], [-3.55, 4.52, 8.5], [-1.79, 1.3, 8.4], [-1.78, 3.64, 9.09], [-3.57, 0.11, 9.33], [-1.79, 1.51, 10.47], [-3.56, 4.26, 10.74], [-3.56, 0.28, 11.37], [-1.78, 3.38, 11.33], [-1.78, 5.68, 11.96], [-3.56, 2.15, 12.22], [-1.78, 3.57, 13.41], [-3.56, 0.02, 13.7], [-3.56, 2.3, 14.29], [-1.78, 5.43, 14.29], [-1.78, 1.45, 14.88], [-3.56, 4.17, 15.16], [-1.78, 5.59, 16.35], [-3.56, 2.05, 16.63], [-3.56, 4.33, 17.22], [-1.78, 1.2, 17.22], [-1.78, 3.47, 17.81], [-3.56, 6.2, 18.1], [-1.78, 1.36, 19.28], [-3.56, 4.08, 19.56], [-3.56, 0.09, 20.15], [-1.78, 3.22, 20.15], [-1.78, 5.5, 20.74], [-3.56, 1.96, 21.03], [-1.86, 3.38, 22.23], [-3.57, 6.17, 22.54], [-3.54, 2.18, 23.07], [-1.78, 5.26, 23.06], [-1.74, 1.27, 23.73], [-3.62, 4.09, 24.0], [-1.74, 5.41, 25.13], [-3.48, 1.98, 25.33], [-3.55, 4.26, 26.05], [-1.75, 1.02, 25.92], [-1.8, 3.34, 26.73], [-3.56, 6.19, 26.82], [-8.93, 5.68, 7.57], [-10.69, 2.24, 7.77], [-10.68, 4.52, 8.5], [-8.92, 1.3, 8.4], [-8.91, 3.64, 9.09], [-0.01, 0.11, 9.33], [-8.91, 1.51, 10.47], [-10.69, 4.26, 10.74], [-10.69, 0.28, 11.37], [-8.91, 3.38, 11.33], [-8.91, 5.68, 11.96], [-10.69, 2.15, 12.22], [-8.91, 3.57, 13.41], [0.0, 0.02, 13.7], [0.0, 2.3, 14.29], [-8.91, 5.43, 14.29], [-8.91, 1.45, 14.88], [0.0, 4.17, 15.16], [-8.91, 5.59, 16.35], [0.0, 2.05, 16.63], [0.0, 4.33, 17.22], [-8.91, 1.2, 17.22], [-8.91, 3.47, 17.81], [0.0, 6.2, 18.1], [-8.91, 1.36, 19.28], [0.0, 4.08, 19.56], [0.0, 0.09, 20.15], [-8.91, 3.22, 20.15], [-8.91, 5.5, 20.74], [0.0, 1.96, 21.03], [-8.9, 3.34, 22.23], [-10.68, 6.12, 22.5], [-10.65, 2.11, 23.09], [-8.9, 5.22, 23.03], [-8.89, 1.26, 23.77], [-0.05, 3.98, 23.92], [-8.95, 5.33, 25.05], [-10.67, 1.92, 25.46], [-0.02, 4.16, 25.99], [-8.89, 0.87, 25.97], [-8.95, 3.37, 26.82], [-10.64, 6.05, 26.92], [-3.73, 1.98, 52.91], [-5.12, 0.53, 51.58], [-4.14, 3.99, 51.62], [-7.02, 4.52, 51.49], [-10.4, 3.55, 51.47], [-9.7, 0.69, 51.44], [-1.87, 1.48, 51.52], [-1.75, 5.08, 51.0], [-7.42, 1.95, 51.12], [-5.46, 5.09, 50.69], [-0.16, 1.93, 50.67], [-3.67, 1.93, 49.08], [-5.85, 3.6, 49.21], [-3.94, 5.46, 49.19], [-6.51, 6.21, 49.23], [-9.03, 5.07, 49.43], [-0.63, 0.45, 49.16], [-9.33, 2.27, 49.2], [-1.22, 3.09, 49.16], [-5.47, 5.09, 47.7], [-0.12, 1.96, 47.7], [-1.9, 5.1, 47.26], [-7.25, 1.97, 47.26], [-7.1, 4.59, 46.87], [-5.04, 0.48, 46.88], [-4.26, 3.92, 46.84], [-1.76, 1.46, 46.87], [-10.39, 3.61, 46.88], [-9.6, 0.78, 46.84], [-3.68, 1.96, 45.19], [-9.03, 5.09, 45.19], [-0.27, 5.58, 43.5], [-2.33, 3.43, 43.5], [-3.11, 6.26, 43.53], [-5.61, 2.45, 43.5], [-7.67, 0.3, 43.5], [-8.46, 3.13, 43.53], [-5.47, 5.08, 43.11], [-0.12, 1.95, 43.11], [-1.9, 5.09, 42.67], [-7.25, 1.96, 42.67], [-3.69, 1.97, 41.19], [-1.44, 0.32, 41.19], [-3.42, 4.75, 41.19], [-0.84, 3.95, 41.19], [-9.04, 5.1, 41.19], [-6.79, 3.45, 41.19], [-8.76, 1.62, 41.19], [-6.19, 0.81, 41.19], [-1.9, 5.09, 39.71], [-7.24, 1.96, 39.71], [-5.47, 5.08, 39.26], [-0.12, 1.95, 39.26], [-2.32, 3.43, 38.88], [-3.11, 6.26, 38.85], [-0.27, 5.58, 38.88], [-7.67, 0.3, 38.88], [-8.46, 3.13, 38.85], [-5.61, 2.45, 38.88], [-3.68, 1.96, 37.19], [-9.03, 5.09, 37.19], [-5.04, 0.48, 35.51], [-4.26, 3.91, 35.53], [-7.1, 4.59, 35.5], [-10.39, 3.61, 35.51], [-9.6, 0.78, 35.53], [-1.76, 1.46, 35.5], [-1.9, 5.1, 35.12], [-7.25, 1.96, 35.12], [-5.47, 5.09, 34.66], [-0.13, 1.95, 34.64], [-3.66, 1.93, 32.9], [-5.98, 3.57, 33.23], [-3.98, 5.4, 33.2], [-6.56, 6.22, 33.22], [-9.03, 5.06, 33.21], [-0.51, 0.47, 33.19], [-9.28, 2.32, 33.2], [-1.16, 3.08, 33.18], [-5.51, 5.04, 31.69], [-0.1, 1.96, 31.66], [-2.07, 5.07, 31.15], [-7.11, 1.93, 31.35], [-7.2, 4.59, 30.89], [-5.06, 0.41, 30.93], [-4.32, 3.81, 30.95], [-1.7, 1.38, 30.93], [-10.48, 3.67, 30.83], [-9.49, 0.85, 30.79], [-9.07, 5.12, 29.31]], "relaxed_positions_A": [[-5.36, 5.68, 7.57], [-7.13, 2.24, 7.77], [-7.12, 4.52, 8.5], [-5.35, 1.3, 8.4], [-5.34, 3.64, 9.09], [-7.13, 0.11, 9.33], [-5.35, 1.51, 10.47], [-7.13, 4.26, 10.74], [-7.13, 0.28, 11.37], [-5.35, 3.38, 11.33], [-5.35, 5.68, 11.96], [-7.13, 2.15, 12.22], [-5.35, 3.57, 13.41], [-7.13, 0.02, 13.7], [-7.13, 2.3, 14.29], [-5.35, 5.43, 14.29], [-5.35, 1.45, 14.88], [-7.13, 4.17, 15.16], [-5.35, 5.59, 16.35], [-7.13, 2.05, 16.63], [-7.13, 4.33, 17.22], [-5.35, 1.2, 17.22], [-5.35, 3.47, 17.81], [-7.13, 6.2, 18.1], [-5.35, 1.36, 19.28], [-7.13, 4.08, 19.56], [-7.13, 0.09, 20.15], [-5.35, 3.22, 20.15], [-5.35, 5.5, 20.74], [-7.13, 1.96, 21.03], [-5.45, 3.42, 22.23], [-7.12, 6.17, 22.61], [-7.07, 2.19, 23.09], [-5.35, 5.24, 23.2], [-5.3, 1.37, 23.84], [-7.18, 3.99, 24.15], [-5.4, 5.44, 25.3], [-6.98, 1.9, 25.83], [-6.92, 4.07, 26.34], [-4.99, 1.14, 25.91], [-5.02, 3.16, 26.63], [-7.63, 5.96, 26.95], [-1.8, 5.68, 7.57], [-3.56, 2.24, 7.77], [-3.55, 4.52, 8.5], [-1.79, 1.3, 8.4], [-1.78, 3.64, 9.09], [-3.57, 0.11, 9.33], [-1.79, 1.51, 10.47], [-3.56, 4.26, 10.74], [-3.56, 0.28, 11.37], [-1.78, 3.38, 11.33], [-1.78, 5.68, 11.96], [-3.56, 2.15, 12.22], [-1.78, 3.57, 13.41], [-3.56, 0.02, 13.7], [-3.56, 2.3, 14.29], [-1.78, 5.43, 14.29], [-1.78, 1.45, 14.88], [-3.56, 4.17, 15.16], [-1.78, 5.59, 16.35], [-3.56, 2.05, 16.63], [-3.56, 4.33, 17.22], [-1.78, 1.2, 17.22], [-1.78, 3.47, 17.81], [-3.56, 6.2, 18.1], [-1.78, 1.36, 19.28], [-3.56, 4.08, 19.56], [-3.56, 0.09, 20.15], [-1.78, 3.22, 20.15], [-1.78, 5.5, 20.74], [-3.56, 1.96, 21.03], [-1.89, 3.44, 22.19], [-3.63, 6.11, 22.55], [-3.43, 2.12, 23.09], [-1.75, 5.32, 23.1], [-1.69, 1.18, 23.32], [-3.64, 4.01, 23.98], [-1.76, 5.46, 25.13], [-3.21, 1.79, 25.29], [-3.44, 4.28, 25.97], [-1.68, 0.99, 26.67], [-1.85, 3.38, 26.86], [-3.51, 6.11, 26.97], [-8.93, 5.68, 7.57], [-10.69, 2.24, 7.77], [-10.68, 4.52, 8.5], [-8.92, 1.3, 8.4], [-8.91, 3.64, 9.09], [-0.01, 0.11, 9.33], [-8.91, 1.51, 10.47], [-10.69, 4.26, 10.74], [-10.69, 0.28, 11.37], [-8.91, 3.38, 11.33], [-8.91, 5.68, 11.96], [-10.69, 2.15, 12.22], [-8.91, 3.57, 13.41], [0.0, 0.02, 13.7], [0.0, 2.3, 14.29], [-8.91, 5.43, 14.29], [-8.91, 1.45, 14.88], [0.0, 4.17, 15.16], [-8.91, 5.59, 16.35], [0.0, 2.05, 16.63], [0.0, 4.33, 17.22], [-8.91, 1.2, 17.22], [-8.91, 3.47, 17.81], [0.0, 6.2, 18.1], [-8.91, 1.36, 19.28], [0.0, 4.08, 19.56], [0.0, 0.09, 20.15], [-8.91, 3.22, 20.15], [-8.91, 5.5, 20.74], [0.0, 1.96, 21.03], [-8.84, 3.36, 22.22], [-10.57, 6.08, 22.49], [-10.62, 2.05, 23.08], [-8.87, 5.19, 23.17], [-8.81, 1.44, 23.91], [-0.08, 3.89, 23.89], [-9.36, 5.56, 25.08], [-10.82, 1.83, 25.59], [-0.08, 4.13, 25.92], [-8.86, 1.09, 26.01], [-8.94, 3.35, 26.62], [-10.98, 5.75, 27.18], [-4.3, 1.41, 51.25], [-5.69, -0.04, 49.92], [-4.71, 3.43, 49.96], [-7.59, 3.95, 49.83], [-10.97, 2.98, 49.81], [-10.27, 0.12, 49.78], [-2.44, 0.91, 49.86], [-2.32, 4.51, 49.34], [-7.99, 1.38, 49.46], [-6.03, 4.52, 49.03], [-0.73, 1.36, 49.01], [-4.24, 1.36, 47.41], [-6.42, 3.04, 47.55], [-4.51, 4.89, 47.53], [-7.08, 5.64, 47.57], [-9.6, 4.51, 47.77], [-1.2, -0.12, 47.5], [-9.9, 1.7, 47.54], [-1.79, 2.52, 47.5], [-6.04, 4.52, 46.04], [-0.69, 1.39, 46.04], [-2.47, 4.53, 45.6], [-7.82, 1.4, 45.6], [-7.67, 4.02, 45.21], [-5.61, -0.09, 45.21], [-4.83, 3.35, 45.18], [-2.33, 0.89, 45.21], [-10.96, 3.05, 45.21], [-10.17, 0.21, 45.18], [-4.25, 1.39, 43.53], [-9.6, 4.52, 43.53], [-0.84, 5.02, 41.84], [-2.9, 2.86, 41.84], [-3.68, 5.7, 41.87], [-6.18, 1.88, 41.84], [-8.24, -0.27, 41.84], [-9.03, 2.56, 41.87], [-6.04, 4.51, 41.45], [-0.69, 1.38, 41.45], [-2.47, 4.52, 41.01], [-7.82, 1.39, 41.01], [-4.26, 1.4, 39.53], [-2.01, -0.25, 39.53], [-3.99, 4.18, 39.53], [-1.41, 3.38, 39.53], [-9.61, 4.54, 39.53], [-7.36, 2.88, 39.53], [-9.33, 1.05, 39.53], [-6.76, 0.25, 39.53], [-2.47, 4.52, 38.05], [-7.81, 1.39, 38.05], [-6.04, 4.51, 37.6], [-0.69, 1.38, 37.6], [-2.89, 2.86, 37.22], [-3.68, 5.69, 37.19], [-0.83, 5.01, 37.22], [-8.24, -0.27, 37.22], [-9.03, 2.56, 37.19], [-6.18, 1.88, 37.22], [-4.25, 1.39, 35.53], [-9.6, 4.52, 35.53], [-5.61, -0.09, 33.85], [-4.83, 3.34, 33.87], [-7.67, 4.02, 33.84], [-10.96, 3.04, 33.85], [-10.17, 0.21, 33.87], [-2.33, 0.89, 33.84], [-2.47, 4.53, 33.46], [-7.82, 1.39, 33.46], [-6.0, 4.53, 33.0], [-0.71, 1.41, 32.98], [-4.07, 1.45, 31.53], [-6.35, 3.05, 31.47], [-4.4, 4.93, 31.71], [-7.05, 5.54, 31.34], [-9.63, 4.51, 32.01], [-0.89, 0.12, 31.29], [-9.72, 1.88, 31.66], [-1.68, 2.56, 31.6], [-5.61, 4.49, 30.06], [-0.29, 1.76, 30.04], [-2.32, 4.89, 29.36], [-7.0, 1.47, 29.4], [-6.8, 3.95, 28.55], [-5.01, -0.14, 29.4], [-4.33, 3.25, 29.57], [-1.64, 1.26, 28.72], [-10.86, 3.59, 29.74], [-9.52, 1.26, 28.94], [-9.09, 5.0, 28.82]], "largest_force_eV_per_A": 0.519}, "notes_on_the_results": {"warnings": ["Ba₄Ta₂O₉'s bare levels, and so the dipole, are those of its partly filled plane, and may be far from a real surface's. So may the line-up, where the crystals hardly bond.", "The joined cell has rearranged, moving an atom of Ba in Ba₄Ta₂O₉ by 1.5 Å, and another search could end elsewhere.", "Relaxation hadn't settled in the joined cell (0.52 eV/Å)."]}, "run_times": ["structure search with the learned potential PET-MAD and D3 (216 atoms): 718 s on 16 vCPUs (AMD EPYC).", "r²SCAN+rVV10 potentials and edges of a bulk crystal in our DFT code, 2 runs (6 to 30 atoms): 4 to 9 s each on 16 vCPUs (AMD EPYC).", "HSE06 band edges of a bulk crystal in our DFT code (6 atoms): 7 s on 16 vCPUs (AMD EPYC).", "HSE06 band edges of a bulk crystal in our DFT code (30 atoms): 21 s on 60 vCPUs (AMD EPYC).", "r²SCAN+rVV10 relaxation of a slab in our DFT code, 3 runs (90 to 216 atoms): 128 to 3,923 s each on 16 vCPUs (AMD EPYC, Intel Xeon).", "r²SCAN+rVV10 relaxation of a slab in our DFT code (216 atoms): 5,081 s on 16 vCPUs (AMD EPYC).", "r²SCAN+rVV10 relaxation of a slab in our DFT code (216 atoms): 9,867 s on 16 vCPUs (Intel Xeon).", "r²SCAN+rVV10 single point of a slab in our DFT code (216 atoms): 2,284 s on 16 vCPUs (AMD EPYC).", "r²SCAN+rVV10 single point of a slab in our DFT code, 2 runs (90 to 126 atoms): 81 to 99 s each on 16 vCPUs (AMD EPYC, Intel Xeon)."]}